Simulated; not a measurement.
{"series": "Ordered monolayers: R–PO(OH)₂ → RPO₃H* + H*; bare α-Al₂O₃(0001); 2.56 molecules per nm²", "what_changes": "the tail", "about": "These values are gathered from the members' own records, and the series may have further members that aren't given here. A pair of members is compared in the methods that have both. The methods disagree on it if two put it in opposite orders, each by more than any stated margin, and it's otherwise too close to tell if one is within that margin. Signs are counted likewise. A percentage is null where the mean size is within the margin. Agreement between methods doesn't show that they're right.", "quantities": [{"quantity": "the energy of the equation, per molecule, in eV", "methods_and_checks": ["Plane-wave PAW DFT in VASP 6.6.1, at 0 K with no vibrations. rev-vdW-DF2 relaxed the structures, and r²SCAN+rVV10, optB88-vdW and BEEF-vdW are single points on those. These calculations missed our marks against measured monolayers, as their changes of work function are off by 69 to 87%, mostly too negative, and their energies are unchecked. A second, harder search of 55 random layers found a packing over 0.1 eV lower for 3 of them, by up to 0.3 eV (16%). It moved their changes of work function, which depend strongly on the packing, by about 0.14 eV (12%) on average, and by up to 1.6 eV."], "members": [{"member": "R = ethyl", "note": "Protons moved as it relaxed. In each cell the molecules have given 2 to the face, where by the equation they give 1. The values are of the relaxed structure. One of the face's Al has moved by 2.0 Å under the layer, and the values include that change of the face.", "rev-vdW-DF2": -4.54, "r²SCAN+rVV10": -4.83, "optB88-vdW": -4.75, "BEEF-vdW": -4.18}, {"member": "R = butyl", "note": "Protons moved as it relaxed. In each cell the molecules have given 2 to the face, where by the equation they give 1. The values are of the relaxed structure. One of the face's Al has moved by 2.0 Å under the layer, and the values include that change of the face.", "rev-vdW-DF2": -4.59, "r²SCAN+rVV10": -4.88, "optB88-vdW": -4.84, "BEEF-vdW": -4.25}, {"member": "R = 1H,1H,2H,2H-perfluorohexyl", "note": "Protons moved as it relaxed. In each cell the molecules have given 2 to the face, where by the equation they give 1. The values are of the relaxed structure. One of the face's Al has moved by 2.0 Å under the layer, and the values include that change of the face.", "rev-vdW-DF2": -4.66, "r²SCAN+rVV10": -5.09, "optB88-vdW": -5.08, "BEEF-vdW": -4.34}, {"member": "R = pentafluorophenyl", "note": "Protons moved as it relaxed. In each cell the molecules have given 2 to the face, where by the equation they give 1. The values are of the relaxed structure. One of the face's Al has moved by 2.0 Å under the layer, and the values include that change of the face.", "rev-vdW-DF2": -4.67, "r²SCAN+rVV10": -5.0, "optB88-vdW": -4.96, "BEEF-vdW": -4.34}, {"member": "R = phenyl", "note": "Protons moved as it relaxed. In each cell the molecules have given 2 to the face, where by the equation they give 1. The values are of the relaxed structure. One of the face's Al has moved by 2.0 Å under the layer, and the values include that change of the face.", "rev-vdW-DF2": -4.62, "r²SCAN+rVV10": -4.93, "optB88-vdW": -4.88, "BEEF-vdW": -4.26}, {"member": "R = benzyl", "note": "Protons moved as it relaxed. In each cell the molecules have given 2 to the face, where by the equation they give 1. The values are of the relaxed structure. One of the face's Al has moved by 2.0 Å under the layer, and the values include that change of the face.", "rev-vdW-DF2": -4.71, "r²SCAN+rVV10": -5.01, "optB88-vdW": -5.0, "BEEF-vdW": -4.3}, {"member": "R = octyl", "note": "Protons moved as it relaxed. In each cell the molecules have given 2 to the face, where by the equation they give 1. The values are of the relaxed structure. One of the face's Al has moved by 2.0 Å under the layer, and the values include that change of the face.", "rev-vdW-DF2": -4.82, "r²SCAN+rVV10": -5.12, "optB88-vdW": -5.2, "BEEF-vdW": -4.48}, {"member": "R = 1H,1H,2H,2H-perfluorodecyl", "note": "Protons moved as it relaxed. In each cell the molecules have given 2 to the face, where by the equation they give 1. The values are of the relaxed structure. One of the face's Al has moved by 2.0 Å under the layer, and the values include that change of the face.", "rev-vdW-DF2": -4.84, "r²SCAN+rVV10": -5.33, "optB88-vdW": -5.44, "BEEF-vdW": -4.65}, {"member": "R = 11-aminoundecyl", "note": "Protons moved as it relaxed. In each cell the molecules have given 2 to the face, where by the equation they give 1. The values are of the relaxed structure. One of the face's Al has moved by 2.0 Å under the layer, and the values include that change of the face.", "rev-vdW-DF2": -5.15, "r²SCAN+rVV10": -5.45, "optB88-vdW": -5.67, "BEEF-vdW": -4.71}, {"member": "R = 11-hydroxyundecyl", "note": "Protons moved as it relaxed. In each cell the molecules have given 2 to the face, where by the equation they give 1. The values are of the relaxed structure. One of the face's Al has moved by 2.0 Å under the layer, and the values include that change of the face.", "rev-vdW-DF2": -5.14, "r²SCAN+rVV10": -5.42, "optB88-vdW": -5.65, "BEEF-vdW": -4.72}, {"member": "R = undec-10-enyl", "note": "Protons moved as it relaxed. In each cell the molecules have given 2 to the face, where by the equation they give 1. The values are of the relaxed structure. One of the face's Al has moved by 2.0 Å under the layer, and the values include that change of the face.", "rev-vdW-DF2": -5.01, "r²SCAN+rVV10": -5.3, "optB88-vdW": -5.49, "BEEF-vdW": -4.61}, {"member": "R = undecyl", "note": "Protons moved as it relaxed. In each cell the molecules have given 2 to the face, where by the equation they give 1. The values are of the relaxed structure. One of the face's Al has moved by 2.0 Å under the layer, and the values include that change of the face.", "rev-vdW-DF2": -5.02, "r²SCAN+rVV10": -5.3, "optB88-vdW": -5.51, "BEEF-vdW": -4.59}, {"member": "R = 12,12,12-trifluorododecyl", "note": "Protons moved as it relaxed. In each cell the molecules have given 2 to the face, where by the equation they give 1. The values are of the relaxed structure. One of the face's Al has moved by 2.0 Å under the layer, and the values include that change of the face.", "rev-vdW-DF2": -5.18, "r²SCAN+rVV10": -5.49, "optB88-vdW": -5.72, "BEEF-vdW": -4.8}, {"member": "R = biphenyl-4-yl", "note": "Protons moved as it relaxed. In each cell the molecules have given 2 to the face, where by the equation they give 1. The values are of the relaxed structure. One of the face's Al has moved by 2.0 Å under the layer, and the values include that change of the face.", "rev-vdW-DF2": -4.74, "r²SCAN+rVV10": -5.05, "optB88-vdW": -5.05, "BEEF-vdW": -4.37}, {"member": "R = dodecyl", "note": "Protons moved as it relaxed. In each cell the molecules have given 2 to the face, where by the equation they give 1. The values are of the relaxed structure. One of the face's Al has moved by 2.0 Å under the layer, and the values include that change of the face.", "rev-vdW-DF2": -5.12, "r²SCAN+rVV10": -5.4, "optB88-vdW": -5.65, "BEEF-vdW": -4.67}, {"member": "R = octadecyl", "note": "Protons moved as it relaxed. In each cell the molecules have given 2 to the face, where by the equation they give 1. The values are of the relaxed structure. One of the face's Al has moved by 2.0 Å under the layer, and the values include that change of the face.", "rev-vdW-DF2": -5.65, "r²SCAN+rVV10": -5.91, "optB88-vdW": -6.39, "BEEF-vdW": -5.15}], "agreement": {"margin": 0.1, "all methods": {"on_each_member's_sign": {"agree": 16, "disagree": 0}, "on_each_pair's_order": {"agree": 86, "disagree": 0, "too_close_to_tell": 34}}, "r²SCAN+rVV10 against rev-vdW-DF2": {"on_each_member's_sign": {"agree": 16, "disagree": 0}, "on_each_pair's_order": {"agree": 89, "disagree": 0, "too_close_to_tell": 31}, "mean_difference": -0.316, "mean_absolute_difference_as_percent_of_the_mean_size": 6.4, "mean_absolute_difference_in_changes_between_members_as_percent_of_their_mean_size": 16.2}, "optB88-vdW against rev-vdW-DF2": {"on_each_member's_sign": {"agree": 16, "disagree": 0}, "on_each_pair's_order": {"agree": 93, "disagree": 0, "too_close_to_tell": 27}, "mean_difference": -0.426, "mean_absolute_difference_as_percent_of_the_mean_size": 8.7, "mean_absolute_difference_in_changes_between_members_as_percent_of_their_mean_size": 51.9}, "BEEF-vdW against rev-vdW-DF2": {"on_each_member's_sign": {"agree": 16, "disagree": 0}, "on_each_pair's_order": {"agree": 87, "disagree": 0, "too_close_to_tell": 33}, "mean_difference": 0.378, "mean_absolute_difference_as_percent_of_the_mean_size": 7.7, "mean_absolute_difference_in_changes_between_members_as_percent_of_their_mean_size": 23.3}}}, {"quantity": "the change of work function, in eV", "methods_and_checks": ["Plane-wave PAW DFT in VASP 6.6.1, at 0 K with no vibrations. rev-vdW-DF2 relaxed the structures, and r²SCAN+rVV10, optB88-vdW and BEEF-vdW are single points on those. These calculations missed our marks against measured monolayers, as their changes of work function are off by 69 to 87%, mostly too negative, and their energies are unchecked. A second, harder search of 55 random layers found a packing over 0.1 eV lower for 3 of them, by up to 0.3 eV (16%). It moved their changes of work function, which depend strongly on the packing, by about 0.14 eV (12%) on average, and by up to 1.6 eV."], "members": [{"member": "R = ethyl", "note": "Protons moved as it relaxed. In each cell the molecules have given 2 to the face, where by the equation they give 1. The values are of the relaxed structure. One of the face's Al has moved by 2.0 Å under the layer, and the values include that change of the face.", "rev-vdW-DF2": -0.47, "r²SCAN+rVV10": -0.39, "optB88-vdW": -0.46, "BEEF-vdW": -0.37}, {"member": "R = butyl", "note": "Protons moved as it relaxed. In each cell the molecules have given 2 to the face, where by the equation they give 1. The values are of the relaxed structure. One of the face's Al has moved by 2.0 Å under the layer, and the values include that change of the face.", "rev-vdW-DF2": -0.46, "r²SCAN+rVV10": -0.38, "optB88-vdW": -0.45, "BEEF-vdW": -0.36}, {"member": "R = 1H,1H,2H,2H-perfluorohexyl", "note": "Protons moved as it relaxed. In each cell the molecules have given 2 to the face, where by the equation they give 1. The values are of the relaxed structure. One of the face's Al has moved by 2.0 Å under the layer, and the values include that change of the face.", "rev-vdW-DF2": 0.47, "r²SCAN+rVV10": 0.56, "optB88-vdW": 0.48, "BEEF-vdW": 0.57}, {"member": "R = pentafluorophenyl", "note": "Protons moved as it relaxed. In each cell the molecules have given 2 to the face, where by the equation they give 1. The values are of the relaxed structure. One of the face's Al has moved by 2.0 Å under the layer, and the values include that change of the face.", "rev-vdW-DF2": 1.16, "r²SCAN+rVV10": 1.22, "optB88-vdW": 1.17, "BEEF-vdW": 1.27}, {"member": "R = phenyl", "note": "Protons moved as it relaxed. In each cell the molecules have given 2 to the face, where by the equation they give 1. The values are of the relaxed structure. One of the face's Al has moved by 2.0 Å under the layer, and the values include that change of the face.", "rev-vdW-DF2": -0.55, "r²SCAN+rVV10": -0.47, "optB88-vdW": -0.55, "BEEF-vdW": -0.46}, {"member": "R = benzyl", "note": "Protons moved as it relaxed. In each cell the molecules have given 2 to the face, where by the equation they give 1. The values are of the relaxed structure. One of the face's Al has moved by 2.0 Å under the layer, and the values include that change of the face.", "rev-vdW-DF2": -0.18, "r²SCAN+rVV10": -0.1, "optB88-vdW": -0.18, "BEEF-vdW": -0.1}, {"member": "R = octyl", "note": "Protons moved as it relaxed. In each cell the molecules have given 2 to the face, where by the equation they give 1. The values are of the relaxed structure. One of the face's Al has moved by 2.0 Å under the layer, and the values include that change of the face.", "rev-vdW-DF2": -0.38, "r²SCAN+rVV10": -0.3, "optB88-vdW": -0.37, "BEEF-vdW": -0.29}, {"member": "R = 1H,1H,2H,2H-perfluorodecyl", "note": "Protons moved as it relaxed. In each cell the molecules have given 2 to the face, where by the equation they give 1. The values are of the relaxed structure. One of the face's Al has moved by 2.0 Å under the layer, and the values include that change of the face.", "rev-vdW-DF2": 1.39, "r²SCAN+rVV10": 1.48, "optB88-vdW": 1.4, "BEEF-vdW": 1.49}, {"member": "R = 11-aminoundecyl", "note": "Protons moved as it relaxed. In each cell the molecules have given 2 to the face, where by the equation they give 1. The values are of the relaxed structure. One of the face's Al has moved by 2.0 Å under the layer, and the values include that change of the face.", "rev-vdW-DF2": -0.13, "r²SCAN+rVV10": -0.05, "optB88-vdW": -0.12, "BEEF-vdW": -0.05}, {"member": "R = 11-hydroxyundecyl", "note": "Protons moved as it relaxed. In each cell the molecules have given 2 to the face, where by the equation they give 1. The values are of the relaxed structure. One of the face's Al has moved by 2.0 Å under the layer, and the values include that change of the face.", "rev-vdW-DF2": -0.78, "r²SCAN+rVV10": -0.71, "optB88-vdW": -0.77, "BEEF-vdW": -0.69}, {"member": "R = undec-10-enyl", "note": "Protons moved as it relaxed. In each cell the molecules have given 2 to the face, where by the equation they give 1. The values are of the relaxed structure. One of the face's Al has moved by 2.0 Å under the layer, and the values include that change of the face.", "rev-vdW-DF2": -0.28, "r²SCAN+rVV10": -0.2, "optB88-vdW": -0.28, "BEEF-vdW": -0.2}, {"member": "R = undecyl", "note": "Protons moved as it relaxed. In each cell the molecules have given 2 to the face, where by the equation they give 1. The values are of the relaxed structure. One of the face's Al has moved by 2.0 Å under the layer, and the values include that change of the face.", "rev-vdW-DF2": -0.36, "r²SCAN+rVV10": -0.28, "optB88-vdW": -0.36, "BEEF-vdW": -0.28}, {"member": "R = 12,12,12-trifluorododecyl", "note": "Protons moved as it relaxed. In each cell the molecules have given 2 to the face, where by the equation they give 1. The values are of the relaxed structure. One of the face's Al has moved by 2.0 Å under the layer, and the values include that change of the face.", "rev-vdW-DF2": 0.34, "r²SCAN+rVV10": 0.43, "optB88-vdW": 0.35, "BEEF-vdW": 0.43}, {"member": "R = biphenyl-4-yl", "note": "Protons moved as it relaxed. In each cell the molecules have given 2 to the face, where by the equation they give 1. The values are of the relaxed structure. One of the face's Al has moved by 2.0 Å under the layer, and the values include that change of the face.", "rev-vdW-DF2": -0.65, "r²SCAN+rVV10": -0.58, "optB88-vdW": -0.65, "BEEF-vdW": -0.55}, {"member": "R = dodecyl", "note": "Protons moved as it relaxed. In each cell the molecules have given 2 to the face, where by the equation they give 1. The values are of the relaxed structure. One of the face's Al has moved by 2.0 Å under the layer, and the values include that change of the face.", "rev-vdW-DF2": -0.34, "r²SCAN+rVV10": -0.26, "optB88-vdW": -0.33, "BEEF-vdW": -0.26}, {"member": "R = octadecyl", "note": "Protons moved as it relaxed. In each cell the molecules have given 2 to the face, where by the equation they give 1. The values are of the relaxed structure. One of the face's Al has moved by 2.0 Å under the layer, and the values include that change of the face.", "rev-vdW-DF2": -0.33, "r²SCAN+rVV10": -0.25, "optB88-vdW": -0.32, "BEEF-vdW": -0.24}], "agreement": {"margin": 0.3, "all methods": {"on_each_member's_sign": {"agree": 9, "disagree": 0, "too_close_to_tell": 7}, "on_each_pair's_order": {"agree": 69, "disagree": 0, "too_close_to_tell": 51}}, "r²SCAN+rVV10 against rev-vdW-DF2": {"on_each_member's_sign": {"agree": 9, "disagree": 0, "too_close_to_tell": 7}, "on_each_pair's_order": {"agree": 70, "disagree": 0, "too_close_to_tell": 50}, "mean_difference": 0.0794, "mean_absolute_difference_as_percent_of_the_mean_size": 15.4, "mean_absolute_difference_in_changes_between_members_as_percent_of_their_mean_size": 1.2}, "optB88-vdW against rev-vdW-DF2": {"on_each_member's_sign": {"agree": 13, "disagree": 0, "too_close_to_tell": 3}, "on_each_pair's_order": {"agree": 70, "disagree": 0, "too_close_to_tell": 50}, "mean_difference": 0.00687, "mean_absolute_difference_as_percent_of_the_mean_size": 1.3, "mean_absolute_difference_in_changes_between_members_as_percent_of_their_mean_size": 0.7}, "BEEF-vdW against rev-vdW-DF2": {"on_each_member's_sign": {"agree": 9, "disagree": 0, "too_close_to_tell": 7}, "on_each_pair's_order": {"agree": 69, "disagree": 0, "too_close_to_tell": 51}, "mean_difference": 0.0913, "mean_absolute_difference_as_percent_of_the_mean_size": 17.7, "mean_absolute_difference_in_changes_between_members_as_percent_of_their_mean_size": 1.7}}}]}